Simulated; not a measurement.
{"subject": "Diffusion of Y along the Σ5 (210)[001] symmetric tilt boundary of Rh (fcc)", "series": ["Solutes and the host's own atoms diffusing along the Σ5 (210)[001] symmetric tilt boundary of Rh (fcc), in which the moving element changes", "Diffusion of Y along grain boundaries of Rh (fcc), in which the boundary changes", "Diffusion of Y along the Σ5 (210)[001] symmetric tilt boundary of metals, in which the host changes"], "method": "Plane-wave PAW r²SCAN, at a cutoff of 450 eV, with no spin–orbit coupling, zero-point energy, tunnelling or entropy. The periodic cell has 150 sites and one defect, 8.5 Å from its images. Its size is fixed, as are the atoms at its second boundary, 13.1 Å away. The perfect crystal's cell has 108 sites, and meshes that are about as dense. A learned potential proposed the defect's forms and the hops between them, some of several atoms at once, within about 4.5 Å of the boundary. An optimiser of ours then relaxed on r²SCAN's forces the forms that might be lowest, and the forms and saddles of the lowest routes, aiming at 0.03 eV/Å, on 5 k-points and with a Gaussian smearing of 0.25 eV. Those runs had no spin. It passed by those of the host's hops that the potential, corrected by the case's DFT results, put about 0.3 eV or more under their route's top. Hops in which atoms pass from site to site in a ring round the cell were left out. Each relaxed hop was traced from end to end, in steps that move no atom by more than about 1 Å, so a short one may have no points but its ends and its top. No frequencies were calculated. Each energy is a single point on 25 k-points, with a search for lower electronic states, extrapolated from a smearing of 0.15 eV. There the program solves a few k-points and interpolates to the rest, and the search's trials take a coarser mesh. The other methods are such single points on r²SCAN's deciding structures, on 25 k-points, scaled to their own volume of Rh: PBEsol (360 eV, lengths × 0.9943) and RPBE (360 eV, lengths × 1.0142). Lengths, charges and moments are r²SCAN's. A route is a chain of hops that carries Y on without end, at least partly along the named direction, and its migration barrier is its highest point over that defect's lowest form. A guest and its vacancy or extra atom travel together, within about half the cell's width, so routes on which they part are left out. Each activation energy counts from the lowest state in its own cell, so where the boundary binds the mover it can have a higher one than the crystal and still carry more. An activation energy adds the cost of forming that defect from the lowest state of Y in the same cell, with the host's atoms taken from or given to the perfect crystal.", "known_errors": "In random cases without a gap, a second search, twice as hard and on another potential, changed the easiest direction's value by 0.03 eV on average (2% of the mean value), and by over 0.1 eV in 4 of 32, and the other direction's by 0.02 eV on average (1% of the mean value), and by over 0.1 eV in 3 of 32. In tests, mostly of metals' grain boundaries, a new search in a cell of about twice the area changed the easiest direction's value by 0.15 eV on average (8% of the mean value), and by over 0.1 eV in 7 of 12, and the other direction's by 0.13 eV on average (6% of the mean value), and by over 0.1 eV in 3 of 11. One ordered boundary or interface at 0 K isn't a real one, which is more disordered and has many routes.", "lab_check": "This sort missed its lab check, of activation energies in metals. Differences between guests in one metal were off by 0.41 eV, or 148% of their measured size. Differences between metals' self-diffusion were off by 0.50 eV, or 54% of their measured size. Most guests' measurements are of the triple product, which includes segregation, and were compared with the route's top over the guest in the perfect crystal. The median of three of our higher-energy boundaries stood for a polycrystal. Each was taken in its easiest direction, though a real polycrystal needs the harder ones too.", "clean_boundary": {"method": "r²SCAN", "crystal": "fcc", "sigma": 5, "disorientation_deg": 36.87, "energy_J_m2": 1.457, "excess_volume_A": 0.38, "work_of_separation_J_m2": 4.15, "roomiest_hole_radius_A": 2.2, "roomiest_hole_radius_in_the_bulk_A": 1.9, "repeat_in_coincidence_cells": 1, "found_by": "A search of 1,798 trials on interatomic potentials, ranked by the learned PET-MAD, varied the grains' slide, the boundary's number of atoms and its repeat, at the crystal's composition. r²SCAN relaxed the lowest candidates, and this is the lowest of those that ended soundly, or the simplest that ties with it."}, "doubts": ["Some of these results are doubtful; see the notes after them."], "in_the_perfect_crystal": [{"defect": "Y on a site", "searched": {"PET-MAD": {"starts": 5, "forms": 1}, "r²SCAN": {"forms": 1}}, "forms": [{"form": "A", "Y": {"neighbours_A": {"Rh": [2.76, 2.76, 2.76, 2.76, 2.76, 2.76, 2.76, 2.76, 2.76, 2.76, 2.76, 2.76]}, "next_atom_beyond_those_A": 3.78, "Voronoi_volume_A3": 14.8, "from_the_nearest_Rh_site_A": 0.0, "Bader_charge_e": 1.58}, "over_the_lowest_form_eV": {"r²SCAN": 0.0}}], "lowest_form_over_the_lowest_state_of_Y_here_eV": {"r²SCAN": 0.0, "PBEsol": 0.0, "RPBE": 0.0}}, {"defect": "Y in place of Rh, with one Rh vacancy", "searched": {"PET-MAD": {"starts": 20, "forms": 4, "paths": 8}, "r²SCAN": {"forms": 2, "paths": 2}}, "forms": [{"form": "A", "Y": {"neighbours_A": {"Rh": [2.67, 2.67, 2.67, 2.67, 2.77, 2.77, 2.89, 2.89, 2.89, 2.89, 3.01]}, "next_atom_beyond_those_A": 3.52, "Voronoi_volume_A3": 16.8, "from_the_nearest_Rh_site_A": 0.33, "Bader_charge_e": 1.62}, "emptiest_Rh_site_before_it_was_emptied": {"neighbours_A": {"Rh": [2.69, 2.69, 2.69, 2.69, 2.69, 2.69, 2.69, 2.69, 2.69, 2.69, 2.69, 2.69]}, "next_atom_beyond_those_A": 3.8, "Voronoi_volume_A3": 13.7}, "nearest_atom_to_that_site_now_A": 2.36, "Y_to_that_A": 2.36, "over_the_lowest_form_eV": {"r²SCAN": 0.0}}, {"form": "B", "Y": {"neighbours_A": {"Rh": [2.75, 2.75, 2.75, 2.76, 2.76, 2.76, 2.76, 2.77, 2.77, 2.77, 2.78, 2.78]}, "next_atom_beyond_those_A": 3.77, "Voronoi_volume_A3": 14.9, "from_the_nearest_Rh_site_A": 0.02, "Bader_charge_e": 1.59}, "emptiest_Rh_site_before_it_was_emptied": {"neighbours_A": {"Rh": [2.69, 2.69, 2.69, 2.69, 2.69, 2.69, 2.69, 2.69, 2.69, 2.69, 2.69, 2.69]}, "next_atom_beyond_those_A": 3.8, "Voronoi_volume_A3": 13.7}, "nearest_atom_to_that_site_now_A": 2.59, "Y_to_that_A": 4.64, "over_the_lowest_form_eV": {"r²SCAN": 0.48}}], "lowest_form_over_the_lowest_state_of_Y_here_eV": {"r²SCAN": 1.33, "PBEsol": 1.53, "RPBE": 1.24}, "main_hops": [{"hop": 1, "between_forms": ["A", "A"], "atoms_that_move_A": [["Y", 2.03]], "Y_at_the_top": {"neighbours_A": {"Rh": [2.54, 2.54, 2.54, 2.54]}, "next_atom_beyond_those_A": 3.0, "Voronoi_volume_A3": 18.3, "Bader_charge_e": 1.64}, "top_over_its_two_ends_eV": {"r²SCAN": [0.45, 0.45]}, "top_over_the_lowest_form_eV": {"r²SCAN": 0.45}}, {"hop": 2, "between_forms": ["A", "B"], "atoms_that_move_A": [["Rh", 2.55]], "Rh_at_the_top": {"neighbours_A": {"Rh": [2.45, 2.47, 2.48, 2.48]}, "next_atom_beyond_those_A": 2.87, "Voronoi_volume_A3": 17.2, "Bader_charge_e": -0.01}, "top_over_its_two_ends_eV": {"r²SCAN": [1.8, 1.32]}, "top_over_the_lowest_form_eV": {"r²SCAN": 1.8}}], "lowest_route_in_any_direction": {"hops_in_a_repeat": 7, "repeat_A": 2.69, "highest_hop": 2, "migration_barrier_eV": {"r²SCAN": 1.8, "PBEsol": 1.94, "RPBE": 1.66}}}, {"defect": "Y as an interstitial, or on a site beside an interstitial Rh atom", "not_calculated": "The learned potential put this defect's forms, and any routes that it found, over 1 eV above another's."}], "at_the_boundary": [{"defect": "Y on a site", "searched": {"PET-MAD": {"starts": 27, "forms": 11}, "r²SCAN": {"forms": 1}}, "forms": [{"form": "A", "Y": {"height_A": 0.04, "neighbours_A": {"Rh": [2.87, 2.87, 2.87, 2.87, 2.87, 2.87, 2.88, 2.89, 2.89, 2.9, 2.91, 2.91]}, "next_atom_beyond_those_A": 3.76, "Voronoi_volume_A3": 17.6, "from_the_nearest_Rh_site_A": 0.01, "Bader_charge_e": 1.68}, "over_the_lowest_form_eV": {"r²SCAN": 0.0}}], "lowest_form_over_the_lowest_state_of_Y_here_eV": {"r²SCAN": 0.56, "PBEsol": 0.53, "RPBE": 0.5}}, {"defect": "Y in place of Rh, with one Rh vacancy", "searched": {"PET-MAD": {"starts": 252, "forms": 214, "paths": 528}, "r²SCAN": {"forms": 25, "paths": 17, "further_tops_looked_at": 37}}, "forms": [{"form": "A", "Y": {"height_A": 0.04, "neighbours_A": {"Rh": [2.8, 2.81, 2.82]}, "next_atom_beyond_those_A": 3.11, "Voronoi_volume_A3": 20.5, "from_the_nearest_Rh_site_A": 1.18, "Bader_charge_e": 1.78}, "emptiest_Rh_site_before_it_was_emptied": {"height_A": 1.15, "neighbours_A": {"Rh": [2.37, 2.58, 2.58, 2.6, 2.6, 2.65, 2.65, 2.78, 2.78, 2.85]}, "next_atom_beyond_those_A": 3.63, "Voronoi_volume_A3": 14.3}, "nearest_atom_to_that_site_now_A": 1.19, "Y_to_that_A": 1.19, "over_the_lowest_form_eV": {"r²SCAN": 0.0}}, {"form": "B", "Y": {"height_A": 1.02, "neighbours_A": {"Rh": [2.66, 2.76, 2.78, 2.88, 2.91, 2.99, 3.1, 3.12, 3.13, 3.23, 3.35]}, "next_atom_beyond_those_A": 3.43, "Voronoi_volume_A3": 20.2, "from_the_nearest_Rh_site_A": 0.82, "Bader_charge_e": 1.74}, "emptiest_Rh_site_before_it_was_emptied": {"height_A": 0.03, "neighbours_A": {"Rh": [2.76, 2.76, 2.77, 2.77, 2.78, 2.78, 2.79, 2.83, 2.83, 2.85, 2.86, 2.88]}, "next_atom_beyond_those_A": 3.8, "Voronoi_volume_A3": 16.2}, "nearest_atom_to_that_site_now_A": 2.08, "Y_to_that_A": 2.08, "over_the_lowest_form_eV": {"r²SCAN": 1.71}}, {"form": "C", "Y": {"height_A": 0.05, "neighbours_A": {"Rh": [2.85, 2.86, 2.86, 2.86, 2.87, 2.87, 2.87, 2.88, 2.89, 2.9, 2.9, 2.9]}, "next_atom_beyond_those_A": 3.75, "Voronoi_volume_A3": 17.4, "from_the_nearest_Rh_site_A": 0.03, "Bader_charge_e": 1.68}, "emptiest_Rh_site_before_it_was_emptied": {"height_A": 1.22, "neighbours_A": {"Rh": [2.37, 2.59, 2.59, 2.6, 2.61, 2.64, 2.64, 2.79, 2.83, 2.83]}, "next_atom_beyond_those_A": 3.64, "Voronoi_volume_A3": 14.4}, "nearest_atom_to_that_site_now_A": 2.1, "Y_to_that_A": 4.73, "over_the_lowest_form_eV": {"r²SCAN": 1.89}}, {"form": "D", "Y": {"height_A": 0.11, "neighbours_A": {"Rh": [2.77, 2.82, 2.83, 2.83, 2.84, 2.89, 2.89, 3.0, 3.02, 3.05, 3.1]}, "next_atom_beyond_those_A": 3.59, "Voronoi_volume_A3": 19.7, "from_the_nearest_Rh_site_A": 0.28, "Bader_charge_e": 1.71}, "emptiest_Rh_site_before_it_was_emptied": {"height_A": 1.79, "neighbours_A": {"Rh": [2.6, 2.65, 2.65, 2.71, 2.71, 2.71, 2.73, 2.74, 2.74, 2.77, 2.77]}, "next_atom_beyond_those_A": 3.66, "Voronoi_volume_A3": 15.0}, "nearest_atom_to_that_site_now_A": 2.49, "Y_to_that_A": 2.49, "over_the_lowest_form_eV": {"r²SCAN": 1.97}}, {"form": "E", "Y": {"height_A": 0.97, "neighbours_A": {"Rh": [2.44, 2.7, 2.72, 2.72, 2.78, 2.78, 2.8, 2.89, 2.97, 3.01]}, "next_atom_beyond_those_A": 3.6, "Voronoi_volume_A3": 16.6, "from_the_nearest_Rh_site_A": 0.34, "Bader_charge_e": 1.58}, "emptiest_Rh_site_before_it_was_emptied": {"height_A": 1.22, "neighbours_A": {"Rh": [2.37, 2.59, 2.59, 2.6, 2.61, 2.64, 2.64, 2.79, 2.83, 2.83]}, "next_atom_beyond_those_A": 3.64, "Voronoi_volume_A3": 14.4}, "nearest_atom_to_that_site_now_A": 2.09, "Y_to_that_A": 4.41, "over_the_lowest_form_eV": {"r²SCAN": 2.93}}], "lowest_form_over_the_lowest_state_of_Y_here_eV": {"r²SCAN": 0.0, "PBEsol": 0.0, "RPBE": 0.0}, "main_hops": [{"hop": 1, "between_forms": ["B", "D"], "atoms_that_move_A": [["Y", 1.8]], "Y_at_the_top": {"height_A": 0.44, "neighbours_A": {"Rh": [2.66, 2.68, 2.76, 2.76, 2.88, 2.94, 3.09, 3.13]}, "next_atom_beyond_those_A": 3.43, "Voronoi_volume_A3": 20.8, "Bader_charge_e": 1.73}, "top_over_its_two_ends_eV": {"r²SCAN": [0.4, 0.13]}, "top_over_the_lowest_form_eV": {"r²SCAN": 2.1}}, {"hop": 2, "between_forms": ["one that isn't listed", "one that isn't listed"], "atoms_that_move_A": [["Rh", 2.69], ["Rh", 2.15]], "Rh_at_the_top": {"height_A": 1.12, "neighbours_A": {"Rh": [2.41, 2.56, 2.57, 2.59, 2.74]}, "next_atom_beyond_those_A": 3.03, "Voronoi_volume_A3": 18.0, "Bader_charge_e": 0.01}, "top_over_the_lowest_form_eV": {"r²SCAN": 2.7}}, {"hop": 3, "between_forms": ["C", "C"], "atoms_that_move_A": [["Rh", 2.6], ["Rh", 2.56]], "Rh_at_the_top": {"height_A": 1.19, "neighbours_A": {"Rh": [2.49, 2.51, 2.53, 2.6, 2.64, 2.73, 2.77, 2.94]}, "next_atom_beyond_those_A": 3.22, "Voronoi_volume_A3": 15.8, "Bader_charge_e": 0.01}, "top_over_its_two_ends_eV": {"r²SCAN": [0.86, 0.86]}, "top_over_the_lowest_form_eV": {"r²SCAN": 2.75}}, {"hop": 4, "between_forms": ["A", "E"], "atoms_that_move_A": [["Rh", 2.47], ["Rh", 2.3], ["Y", 1.03]], "Y_at_the_top": {"height_A": 0.68, "neighbours_A": {"Rh": [2.54, 2.73, 2.8, 2.84, 2.87, 2.87, 2.94, 2.95, 2.96, 2.97]}, "next_atom_beyond_those_A": 3.38, "Voronoi_volume_A3": 17.7, "Bader_charge_e": 1.66}, "top_over_its_two_ends_eV": {"r²SCAN": [3.57, 0.64]}, "top_over_the_lowest_form_eV": {"r²SCAN": 3.57}}], "lowest_route_along_[001]": {"hops_in_a_repeat": 20, "repeat_A": {"[001]": 3.8, "[1-20]": 0.0}, "highest_hop": 3, "migration_barrier_eV": {"r²SCAN": 2.75, "PBEsol": 2.91, "RPBE": 2.5}}, "lowest_route_along_[1-20]": {"hops_in_a_repeat": 7, "repeat_A": {"[001]": 1.9, "[1-20]": 4.25}, "highest_hop": 4, "migration_barrier_eV": {"r²SCAN": 3.57, "PBEsol": 3.79, "RPBE": 3.29}}}, {"defect": "Y as an interstitial, or on a site beside an interstitial Rh atom", "searched": {"PET-MAD": {"starts": 160, "forms": 86, "paths": 812}, "r²SCAN": {"forms": 10, "paths": 6, "further_tops_looked_at": 6}}, "forms": [{"form": "A", "Y": {"height_A": 0.04, "neighbours_A": {"Rh": [2.83, 2.84, 2.87, 2.87, 2.87, 2.89, 2.89, 2.89, 2.9, 2.9, 2.95, 2.97]}, "next_atom_beyond_those_A": 3.65, "Voronoi_volume_A3": 17.7, "from_the_nearest_Rh_site_A": 0.03, "Bader_charge_e": 1.69}, "Rh_atom_farthest_off_a_site": {"height_A": 0.05, "neighbours_A": {"Rh": [2.37, 2.37, 2.48, 2.48, 2.49, 2.49, 2.6, 2.67, 2.68]}, "next_atom_beyond_those_A": 3.2, "Voronoi_volume_A3": 12.5, "from_the_nearest_Rh_site_A": 2.06}, "Y_to_that_A": 4.61, "host_atoms_well_off_their_sites": 1, "over_the_lowest_form_eV": {"r²SCAN": 0.0}}, {"form": "B", "Y": {"height_A": 0.04, "neighbours_A": {"Rh": [2.75, 2.79, 2.82, 2.85, 2.86, 2.86, 2.86, 2.99, 2.99, 2.99, 2.99, 3.03, 3.03]}, "next_atom_beyond_those_A": 3.77, "Voronoi_volume_A3": 17.2, "from_the_nearest_Rh_site_A": 0.16, "Bader_charge_e": 1.68}, "Rh_atom_farthest_off_a_site": {"height_A": 0.05, "neighbours_A": {"Rh": [2.36, 2.36, 2.52, 2.52, 2.53, 2.53, 2.65, 2.65], "Y": [2.75]}, "next_atom_beyond_those_A": 3.28, "Voronoi_volume_A3": 12.9, "from_the_nearest_Rh_site_A": 2.0}, "Y_to_that_A": 2.75, "host_atoms_well_off_their_sites": 1, "over_the_lowest_form_eV": {"r²SCAN": 0.2}}, {"form": "C", "Y": {"height_A": 1.33, "neighbours_A": {"Rh": [2.73, 2.81, 2.82, 2.92, 2.99, 2.99, 3.0, 3.04, 3.1, 3.17, 3.24, 3.27, 3.32, 3.45]}, "next_atom_beyond_those_A": 3.56, "Voronoi_volume_A3": 19.3, "from_the_nearest_Rh_site_A": 0.77, "Bader_charge_e": 1.75}, "Rh_atom_farthest_off_a_site": {"height_A": 0.08, "neighbours_A": {"Rh": [2.4, 2.46, 2.46, 2.54, 2.57, 2.58, 2.62, 2.68, 2.69]}, "next_atom_beyond_those_A": 3.11, "Voronoi_volume_A3": 13.2, "from_the_nearest_Rh_site_A": 2.07}, "Y_to_that_A": 3.97, "host_atoms_well_off_their_sites": 4, "over_the_lowest_form_eV": {"r²SCAN": 1.61}}, {"form": "D", "Y": {"height_A": 1.03, "neighbours_A": {"Rh": [2.65, 2.82, 2.83, 2.86, 2.88, 2.97, 3.05, 3.15, 3.25, 3.27, 3.28]}, "next_atom_beyond_those_A": 3.42, "Voronoi_volume_A3": 20.1, "from_the_nearest_Rh_site_A": 0.99, "Bader_charge_e": 1.75}, "Rh_atom_farthest_off_a_site": {"height_A": 0.0, "neighbours_A": {"Rh": [2.39, 2.43, 2.44, 2.47, 2.48, 2.52, 2.56, 2.58, 2.65]}, "next_atom_beyond_those_A": 3.14, "Voronoi_volume_A3": 12.3, "from_the_nearest_Rh_site_A": 2.08}, "Y_to_that_A": 4.56, "host_atoms_well_off_their_sites": 2, "over_the_lowest_form_eV": {"r²SCAN": 2.19}}, {"form": "E", "Y": {"height_A": 1.1, "neighbours_A": {"Rh": [2.67, 2.68, 2.7, 2.71, 2.83, 2.94, 3.02, 3.15, 3.17, 3.27, 3.27, 3.29]}, "next_atom_beyond_those_A": 3.4, "Voronoi_volume_A3": 18.1, "from_the_nearest_Rh_site_A": 1.1, "Bader_charge_e": 1.68}, "Rh_atom_farthest_off_a_site": {"height_A": 0.32, "neighbours_A": {"Rh": [2.33, 2.5, 2.51, 2.56, 2.56, 2.56, 2.65, 2.76, 2.91], "Y": [3.02]}, "next_atom_beyond_those_A": 3.42, "Voronoi_volume_A3": 13.7, "from_the_nearest_Rh_site_A": 1.98}, "Y_to_that_A": 3.02, "host_atoms_well_off_their_sites": 6, "over_the_lowest_form_eV": {"r²SCAN": 2.22}}], "lowest_form_over_the_lowest_state_of_Y_here_eV": {"r²SCAN": 1.57, "PBEsol": 1.61, "RPBE": 1.4}, "main_hops": [{"hop": 1, "between_forms": ["D", "one that isn't listed"], "atoms_that_move_A": [["Rh", 1.93]], "Rh_at_the_top": {"height_A": 0.3, "neighbours_A": {"Rh": [2.43, 2.45, 2.46, 2.48, 2.53, 2.62, 2.79, 2.89], "Y": [2.97]}, "next_atom_beyond_those_A": 3.11, "Voronoi_volume_A3": 14.8, "Bader_charge_e": -0.16}, "top": "Its higher end, as no barrier was found between the two.", "top_over_the_lowest_form_eV": {"r²SCAN": 2.19}}, {"hop": 2, "between_forms": ["D", "B"], "atoms_that_move_A": [["Rh", 2.38], ["Rh", 2.32], ["Y", 1.79]], "Y_at_the_top": {"height_A": 0.48, "neighbours_A": {"Rh": [2.66, 2.81, 2.81, 2.84, 2.91, 2.93, 2.94, 3.04, 3.17, 3.2, 3.38]}, "next_atom_beyond_those_A": 3.49, "Voronoi_volume_A3": 19.7, "Bader_charge_e": 1.73}, "top_over_its_two_ends_eV": {"r²SCAN": [0.1, 2.1]}, "top_over_the_lowest_form_eV": {"r²SCAN": 2.3}}, {"hop": 3, "between_forms": ["one that isn't listed", "one that isn't listed"], "atoms_that_move_A": [["Rh", 2.56], ["Y", 2.43], ["Rh", 2.23]], "Y_at_the_top": {"height_A": 0.4, "neighbours_A": {"Rh": [2.5, 2.68, 2.69, 2.73, 2.92, 3.05, 3.17, 3.19]}, "next_atom_beyond_those_A": 3.27, "Voronoi_volume_A3": 19.1, "Bader_charge_e": 1.67}, "top_over_the_lowest_form_eV": {"r²SCAN": 2.45}}, {"hop": 4, "between_forms": ["E", "C"], "atoms_that_move_A": [["Rh", 2.44], ["Y", 1.03]], "Y_at_the_top": {"height_A": 1.19, "neighbours_A": {"Rh": [2.71, 2.73, 2.86, 2.93, 2.94, 2.99, 3.02, 3.12, 3.13, 3.18, 3.27, 3.35]}, "next_atom_beyond_those_A": 3.46, "Voronoi_volume_A3": 19.5, "Bader_charge_e": 1.74}, "top_over_its_two_ends_eV": {"r²SCAN": [0.3, 0.91]}, "top_over_the_lowest_form_eV": {"r²SCAN": 2.52}}], "lowest_route_along_[001]": {"hops_in_a_repeat": 7, "repeat_A": {"[001]": 3.8, "[1-20]": 0.0}, "highest_hop": 2, "migration_barrier_eV": {"r²SCAN": 2.3, "PBEsol": 2.51, "RPBE": 2.1}}, "lowest_route_along_[1-20]": {"highest_hop": 4, "migration_barrier_eV": {"r²SCAN": 2.52, "PBEsol": 2.85, "RPBE": 2.36}}}], "result": {"in the perfect crystal": {"carried_in_r²SCAN_by": "Y in place of Rh, with one Rh vacancy", "activation_energy_eV": {"r²SCAN": 3.13, "PBEsol": 3.47, "RPBE": 2.9}}, "along [001]": {"carried_in_r²SCAN_by": "Y in place of Rh, with one Rh vacancy", "activation_energy_eV": {"r²SCAN": 2.75, "PBEsol": 2.91, "RPBE": 2.5}}, "along [1-20]": {"carried_in_r²SCAN_by": "Y in place of Rh, with one Rh vacancy", "activation_energy_eV": {"r²SCAN": 3.57, "PBEsol": 3.79, "RPBE": 3.29}}, "segregation_energy_eV_negative_if_bound": {"r²SCAN": -2.02, "PBEsol": -2.07, "RPBE": -1.88}, "easiest_top_over_the_lowest_state_in_the_perfect_crystal_eV": {"r²SCAN": 0.73, "PBEsol": 0.84, "RPBE": 0.62}, "easiest_direction_less_the_perfect_crystal_eV": {"r²SCAN": -0.38, "PBEsol": -0.56, "RPBE": -0.4}, "agreement": "The methods agree on the sign. In r²SCAN, PBEsol and RPBE the activation energy is lower along the boundary. They span 0.18 eV, or 32% of the largest.", "with_the_segregation_energy_counted": {"about": "That difference plus the segregation energy is the change in the activation energy of the flux of Y, while it's dilute and in equilibrium with the perfect crystal. A strongly bound one soon fills its sites, and then gains less.", "easiest_direction_less_the_perfect_crystal_eV": {"r²SCAN": -2.4, "PBEsol": -2.63, "RPBE": -2.28}, "agreement": "The methods agree on the sign. In r²SCAN, PBEsol and RPBE that flux has a lower activation energy along the boundary. They span 0.35 eV, or 13% of the largest."}, "log10_rates": {"about": "The common logarithm of (kT/h) exp(−E/kT), per second, with that activation energy as E. The prefactor is assumed, and entropies and correlation are left out, so it may be off by a few powers of ten.", "at_100_C": {"easiest direction": {"r²SCAN": -24.3, "PBEsol": -26.4, "RPBE": -20.9, "spread": 5.5}, "perfect crystal": {"r²SCAN": -29.4, "PBEsol": -34.0, "RPBE": -26.3, "spread": 7.7}}, "at_400_C": {"easiest direction": {"r²SCAN": -7.4, "PBEsol": -8.6, "RPBE": -5.6, "spread": 3.0}, "perfect crystal": {"r²SCAN": -10.3, "PBEsol": -12.8, "RPBE": -8.6, "spread": 4.2}}}}, "structures": {"of": "Y in place of Rh, with one Rh vacancy, at the boundary, relaxed in r²SCAN", "cell_A": [[9.5016, -4.2492, 0.0], [0.0, 8.4984, 0.0], [0.0, 0.0, 26.248]], "boundary_at_z_A": 13.12, "symbols": "Rh Rh Rh Rh Rh Rh Rh Rh Rh Rh Rh Rh Rh Rh Rh Rh Rh Rh Rh Rh Rh Rh Rh Rh Rh Rh Rh Rh Rh Rh Rh Rh Rh Rh Rh Rh Rh Rh Rh Rh Rh Rh Rh Rh Rh Rh Rh Rh Rh Rh Rh Rh Rh Rh Rh Rh Rh Rh Rh Rh Rh Rh Rh Rh Rh Rh Rh Rh Rh Rh Rh Rh Rh Rh Rh Rh Rh Rh Rh Rh Rh Rh Rh Rh Rh Rh Rh Rh Rh Rh Rh Rh Rh Rh Rh Rh Rh Rh Rh Rh Rh Rh Rh Rh Rh Rh Rh Rh Rh Rh Rh Rh Rh Rh Rh Rh Rh Rh Rh Rh Rh Rh Rh Rh Rh Rh Rh Rh Rh Rh Rh Rh Rh Rh Rh Rh Rh Rh Rh Rh Rh Rh Rh Rh Rh Rh Rh Rh Y", "lowest_form_A": [[0.95, 2.61, 1.15], [2.85, 0.88, 1.79], [2.85, 0.83, 24.38], [0.95, 2.54, 25.02], [0.95, 0.02, 26.21], [4.75, 2.61, 1.15], [6.65, 0.88, 1.79], [6.65, 0.83, 24.38], [4.75, 2.54, 25.02], [4.75, 0.02, 26.21], [2.85, 6.86, 1.15], [4.75, 5.13, 1.79], [4.75, 5.08, 24.38], [2.85, 6.79, 25.02], [2.85, 4.27, 26.21], [8.55, 2.61, 1.15], [10.45, 0.88, 1.79], [10.45, 0.83, 24.38], [8.55, 2.54, 25.02], [8.55, 0.02, 26.21], [6.65, 6.86, 1.15], [8.55, 5.13, 1.79], [8.55, 5.08, 24.38], [6.65, 6.79, 25.02], [6.65, 4.27, 26.21], [-0.95, 3.43, 2.7], [0.95, 1.71, 3.58], [2.85, 0.03, 4.39], [-0.95, 2.57, 5.27], [0.95, 0.88, 6.15], [0.95, 3.42, 6.96], [2.84, 1.73, 7.83], [0.95, 0.05, 8.72], [0.95, 2.58, 9.57], [2.79, 0.88, 10.45], [-0.96, 3.42, 11.28], [0.95, 4.52, 13.08], [0.95, 2.54, 16.59], [-0.96, 3.4, 14.88], [2.79, 0.85, 15.72], [-0.94, 4.24, 17.47], [2.84, 1.69, 18.33], [0.95, 3.38, 19.21], [0.95, 0.83, 20.01], [-0.95, 2.52, 20.9], [0.95, 4.22, 21.76], [0.95, 1.65, 22.58], [-0.95, 3.38, 23.46], [2.85, 3.43, 2.7], [4.75, 1.71, 3.58], [6.65, 0.02, 4.39], [2.85, 2.57, 5.27], [4.75, 0.88, 6.13], [4.76, 3.43, 6.94], [6.65, 1.74, 7.8], [4.74, 0.03, 8.66], [4.74, 2.58, 9.47], [6.64, 0.88, 10.33], [2.86, 3.42, 11.28], [4.74, 1.69, 11.9], [4.77, 4.24, 13.09], [4.74, 1.66, 14.27], [2.86, 3.4, 14.88], [6.64, 0.85, 15.83], [4.73, 2.55, 16.69], [2.84, 4.23, 17.47], [6.65, 1.7, 18.36], [4.75, 3.39, 19.23], [4.74, 0.83, 20.03], [2.85, 2.52, 20.9], [4.75, 4.22, 21.78], [4.75, 1.66, 22.58], [2.85, 3.38, 23.46], [0.95, 7.68, 2.7], [2.85, 5.96, 3.59], [4.75, 4.27, 4.39], [0.95, 6.82, 5.26], [2.85, 5.12, 6.14], [2.84, 7.68, 6.93], [4.75, 5.99, 7.8], [2.84, 4.27, 8.69], [2.84, 6.86, 9.47], [4.76, 5.13, 10.33], [0.95, 7.67, 11.28], [2.89, 5.95, 11.88], [3.04, 8.34, 13.09], [2.89, 5.92, 14.28], [0.95, 7.64, 14.88], [4.76, 5.1, 15.83], [2.84, 6.82, 16.69], [0.95, 8.51, 17.45], [4.75, 5.95, 18.37], [2.84, 7.64, 19.24], [2.85, 5.07, 20.02], [0.95, 6.77, 20.91], [2.85, 8.47, 21.78], [2.85, 5.9, 22.58], [0.95, 7.63, 23.47], [6.65, 3.43, 2.7], [8.55, 1.71, 3.58], [10.45, 0.02, 4.41], [6.65, 2.57, 5.25], [8.55, 0.87, 6.14], [8.56, 3.44, 6.92], [10.45, 1.74, 7.81], [8.56, 0.02, 8.69], [8.56, 2.61, 9.47], [10.45, 0.85, 10.38], [6.62, 3.42, 11.21], [8.51, 1.7, 11.88], [8.36, 4.09, 13.09], [8.51, 1.67, 14.28], [6.62, 3.39, 14.95], [10.45, 0.82, 15.78], [8.56, 2.57, 16.69], [6.66, 4.25, 17.5], [10.45, 1.7, 18.36], [8.56, 3.39, 19.24], [8.55, 0.82, 20.02], [6.65, 2.52, 20.91], [8.55, 4.22, 21.78], [8.55, 1.65, 22.58], [6.65, 3.38, 23.47], [4.75, 7.68, 2.7], [6.65, 5.96, 3.58], [8.55, 4.28, 4.39], [4.75, 6.82, 5.25], [6.66, 5.12, 6.13], [6.64, 7.68, 6.94], [8.56, 5.98, 7.83], [6.66, 4.28, 8.66], [6.67, 6.83, 9.47], [8.61, 5.12, 10.45], [4.78, 7.67, 11.21], [6.66, 5.94, 11.9], [6.63, 8.48, 13.09], [6.66, 5.91, 14.27], [4.78, 7.64, 14.95], [8.61, 5.1, 15.72], [6.67, 6.8, 16.69], [4.74, 8.49, 17.5], [8.56, 5.94, 18.33], [6.65, 7.64, 19.23], [6.66, 5.08, 20.03], [4.75, 6.77, 20.91], [6.65, 8.47, 21.78], [6.65, 5.91, 22.58], [4.75, 7.63, 23.47], [0.95, 1.72, 13.08]], "top_of_the_easiest_route_A": [[0.95, 2.61, 1.15], [2.85, 0.88, 1.79], [2.85, 0.83, 24.38], [0.95, 2.54, 25.02], [0.95, 0.02, 26.21], [4.75, 2.61, 1.15], [6.65, 0.88, 1.79], [6.65, 0.83, 24.38], [4.75, 2.54, 25.02], [4.75, 0.02, 26.21], [2.85, 6.86, 1.15], [4.75, 5.13, 1.79], [4.75, 5.08, 24.38], [2.85, 6.79, 25.02], [2.85, 4.27, 26.21], [8.55, 2.61, 1.15], [10.45, 0.88, 1.79], [10.45, 0.83, 24.38], [8.55, 2.54, 25.02], [8.55, 0.02, 26.21], [6.65, 6.86, 1.15], [8.55, 5.13, 1.79], [8.55, 5.08, 24.38], [6.65, 6.79, 25.02], [6.65, 4.27, 26.21], [-0.95, 3.43, 2.69], [0.96, 1.71, 3.58], [2.86, 0.02, 4.37], [-0.94, 2.56, 5.25], [0.98, 0.87, 6.12], [0.97, 3.42, 6.92], [2.88, 1.72, 7.81], [1.0, 0.02, 8.65], [1.0, 2.59, 9.5], [2.94, 0.85, 10.42], [-0.99, 3.36, 11.19], [1.01, 1.65, 11.89], [0.93, 1.65, 14.3], [-1.03, 3.38, 14.94], [2.84, 0.83, 15.8], [0.91, 2.58, 16.7], [-1.0, 4.25, 17.49], [2.83, 1.7, 18.36], [0.93, 3.4, 19.24], [0.93, 0.84, 20.04], [-0.97, 2.53, 20.92], [0.94, 4.22, 21.79], [0.94, 1.66, 22.59], [-0.96, 3.38, 23.47], [2.86, 3.43, 2.7], [4.76, 1.7, 3.58], [6.66, 0.01, 4.39], [2.87, 2.56, 5.25], [4.77, 0.86, 6.13], [4.78, 3.42, 6.94], [6.68, 1.72, 7.79], [4.76, -0.0, 8.68], [4.81, 2.56, 9.48], [6.68, 0.77, 10.26], [2.98, 3.36, 11.22], [4.52, 4.35, 13.24], [4.64, 1.68, 14.11], [2.81, 3.38, 15.02], [6.6, 0.86, 15.78], [4.75, 2.55, 16.66], [2.83, 4.26, 17.51], [6.62, 1.7, 18.35], [4.73, 3.39, 19.23], [4.73, 0.83, 20.03], [2.83, 2.53, 20.91], [4.74, 4.22, 21.78], [4.74, 1.66, 22.58], [2.85, 3.38, 23.47], [0.96, 7.68, 2.69], [2.86, 5.95, 3.58], [4.77, 4.26, 4.39], [0.96, 6.81, 5.23], [2.87, 5.11, 6.12], [2.87, 7.67, 6.9], [4.77, 5.97, 7.79], [2.87, 4.25, 8.65], [2.86, 6.84, 9.44], [4.7, 5.15, 10.28], [0.95, 7.6, 11.26], [2.94, 6.02, 11.88], [2.8, 8.46, 13.12], [2.84, 5.99, 14.32], [0.92, 7.6, 14.98], [4.75, 5.12, 15.8], [2.83, 6.83, 16.74], [0.91, 8.51, 17.51], [4.73, 5.96, 18.37], [2.83, 7.65, 19.26], [2.84, 5.08, 20.04], [0.93, 6.78, 20.92], [2.84, 8.48, 21.79], [2.84, 5.91, 22.59], [0.94, 7.63, 23.47], [6.66, 3.43, 2.69], [8.56, 1.7, 3.58], [10.46, 0.01, 4.38], [6.67, 2.56, 5.25], [8.57, 0.86, 6.12], [8.57, 3.44, 6.91], [10.48, 1.73, 7.75], [8.59, -0.0, 8.65], [8.6, 2.58, 9.41], [10.46, 0.88, 10.33], [5.65, 2.36, 11.94], [8.34, 1.88, 11.84], [8.72, 4.24, 13.18], [8.47, 1.73, 14.29], [6.57, 3.44, 14.83], [10.41, 0.88, 15.86], [8.51, 2.59, 16.71], [6.62, 4.25, 17.49], [10.42, 1.72, 18.41], [8.53, 3.4, 19.25], [8.53, 0.83, 20.04], [6.64, 2.53, 20.91], [8.54, 4.23, 21.79], [8.54, 1.66, 22.58], [6.65, 3.38, 23.47], [4.76, 7.68, 2.69], [6.66, 5.95, 3.58], [8.56, 4.27, 4.37], [4.76, 6.81, 5.25], [6.67, 5.12, 6.13], [6.67, 7.66, 6.93], [8.58, 5.97, 7.8], [6.69, 4.25, 8.71], [6.64, 6.76, 9.51], [8.65, 5.11, 10.31], [4.82, 7.74, 11.31], [6.65, 4.65, 11.72], [6.7, 8.56, 13.08], [6.64, 5.95, 13.96], [4.78, 7.68, 14.84], [8.48, 5.11, 15.78], [6.6, 6.8, 16.67], [4.73, 8.5, 17.49], [8.52, 5.95, 18.36], [6.63, 7.64, 19.24], [6.63, 5.08, 20.03], [4.73, 6.78, 20.92], [6.64, 8.47, 21.78], [6.64, 5.91, 22.58], [4.75, 7.63, 23.47], [0.89, 4.34, 13.04]]}, "notes_on_the_results": {"doubts": ["For Y as an interstitial, or on a site beside an interstitial Rh atom, at the boundary: its highest hop along [001] moves 3 atoms at once, by 6.5 Å in all, in a cell only 8.5 Å wide, so its barrier may depend on that width."]}, "run_times": ["search for forms and paths on the learned potential PET-MAD, 26 runs (107 to 151 atoms): 2 to 3,439 s each on 8 vCPUs (AMD EPYC, AMD EPYC 9755, Intel Xeon).", "search for forms and paths on the learned potential PET-MAD, 4 runs (149 to 151 atoms): 42 to 5,152 s each on 16 vCPUs (AMD EPYC 9755, Intel Xeon).", "force constants on the learned potential PET-MAD, from which DFT's optimiser starts, 20 runs (149 to 151 atoms): 44 to 260 s each on 8 vCPUs (AMD EPYC, AMD EPYC 9755, Intel Xeon).", "r²SCAN relaxations of forms, paths and saddles in the DFT code, 31 runs (149 to 151 atoms): 13 to 343 s each on one H100.", "r²SCAN single point, with a search for lower electronic states, in the DFT code, 23 runs (107 to 151 atoms): 35 to 82 s each on one H100.", "PBEsol stresses of the perfect crystal, for its lattice, in the DFT code (1 atoms): 6 s on 16 vCPUs (AMD EPYC).", "PBEsol single point, with a search for lower electronic states, in the DFT code, 8 runs (149 to 151 atoms): 27 to 37 s each on one H100.", "RPBE stresses of the perfect crystal, for its lattice, in the DFT code (1 atoms): 5 s on 16 vCPUs (AMD EPYC).", "RPBE single point, with a search for lower electronic states, in the DFT code, 8 runs (149 to 151 atoms): 27 to 37 s each on one H100.", "r²SCAN single point, with a search for lower electronic states, in the DFT code, 2 runs (108 to 150 atoms): 39 to 61 s each on one H200.", "PBEsol single point, with a search for lower electronic states, in the DFT code (150 atoms): 33 s on one H200.", "RPBE single point, with a search for lower electronic states, in the DFT code (150 atoms): 27 s on one H200.", "r²SCAN relaxations of forms, paths and saddles in the DFT code, 5 runs (107 to 108 atoms): 275 to 682 s each on 8 vCPUs (AMD EPYC 9755).", "PBEsol single point, with a search for lower electronic states, in the DFT code, 4 runs (107 to 108 atoms): 139 to 369 s each on 8 vCPUs (AMD EPYC, AMD EPYC 9755).", "RPBE single point, with a search for lower electronic states, in the DFT code, 4 runs (107 to 108 atoms): 259 to 465 s each on 8 vCPUs (AMD EPYC, AMD EPYC 9755)."]}